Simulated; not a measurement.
{"formula": "CsAgPuSe3", "space_group": "Cmcm", "property": "orbital make-up of the electronic states", "method": {"name": "r²SCAN+rVV10, with Löwdin's projections of the states", "program": "our DFT code", "known_error": "In our tests on 61 crystals, our DFT code and VASP agreed within 0.05 eV on a centre and 1 point on a share nine times in ten, but another choice of orbitals often changes a share by 10 to 60% of itself, and typically moves a centre by 0.1 eV, or by 0.3 for an early metal's d and 0.7 for a metal's p."}, "notes": ["Our DFT code projects the states on free atoms' orbitals, made orthogonal by Löwdin's method, and our own script averages over energy, so counts and shares are approximate.", "A shell's centre is the mean energy of the middle 80% of its filled states, over all its element's atoms, and its marks are the means around their 10% and 90% points. Its count includes its share of the bonds, so a formally empty shell has one too.", "Energies are from the valence-band top, and states are counted down to −12 eV, or −17 for Cs 5p, Pu 6d and Se 4p. A shell may have gaps between its marks, so its centre is a mean and needn't be a level. Weight in a distant band can pull a mark far out, and the centre too.", "In reality the 5f states of Pu are much changed by spin–orbit coupling and by correlation, which are left out, so their figures are only a rough guide.", "The shares of the highest filled and the lowest empty state are means over any states that are degenerate with them. Those within 0.3 eV can differ, since a flatter band nearby can outweigh that state.", "The rest of the states lies in shells that aren't named, such as most elements' outer s, or in no orbital, as between the atoms. Most metals' empty p shells aren't projected on, so their neighbours' counts and shares take in part of that weight.", "The empty d shell of Cs isn't projected on, so the other atoms' shares take in part of that weight.", "The d shell of Pu is wide enough to take in part of the neighbours' states, so its weight in the filled states can be too high.", "These states are calculated without spin–orbit coupling, which would split Cs 5p and Se 4p.", "The remaining notes are on the crystal's structure and ground state.", "A partly filled 5f shell has several states in r²SCAN, and a calculation can end in one that is up to 0.1 eV per atom above the lowest, with another gap and another ranking of the magnetic orders.", "r²SCAN puts the filled 5f levels of plutonium too high and the empty ones too low, so the real gap may be much wider than r²SCAN's.", "r²SCAN+rVV10 can choose the wrong magnetic order, or give one to a crystal that really has none."], "caution": "The crystal's structure or ground state is in some doubt; see the notes after the results.", "values": {"filled_shells": {"Cs 5p": {"electrons_per_atom": 6.0, "centre_eV": -8.19, "lower_mark_eV": -8.5, "upper_mark_eV": -7.9}, "Ag 4d": {"electrons_per_atom": 9.7, "centre_eV": -3.92, "lower_mark_eV": -4.5, "upper_mark_eV": -1.7}, "Pu 6d": {"electrons_per_atom": 2.4, "centre_eV": null, "lower_mark_eV": null, "upper_mark_eV": -1.3}, "Pu 5f": {"electrons_per_atom": 5.1, "centre_eV": -1.39, "lower_mark_eV": -2.2, "upper_mark_eV": -0.5}, "Se 4p": {"electrons_per_atom": 4.6, "centre_eV": -2.09, "lower_mark_eV": -4.2, "upper_mark_eV": -0.7}}, "shares_within_0.3_eV_of_the_valence_band_top_percent": {"Pu 5f": 61, "Se 4p": 30, "Ag 4d": 5, "Pu 6d": 2, "the rest": 2}, "shares_within_0.3_eV_of_the_conduction_band_bottom_percent": {"Pu 5f": 85, "Se 4p": 11, "Ag 4d": 1, "Pu 6d": 1, "the rest": 2}, "shares_of_the_highest_filled_state_percent": {"Pu 5f": 77, "Se 4p": 18, "Ag 4d": 4, "the rest": 1}, "shares_of_the_lowest_empty_state_percent": {"Pu 5f": 98, "the rest": 1}}, "structure": {"cell": {"a": 4.26, "b": 15.513, "c": 10.848}, "sites": [["Cs", "4c", 0, 0.2547, 0.25], ["Ag", "4c", 0, 0.5426, 0.25], ["Pu", "4a", 0, 0, 0], ["Se", "4c", 0, 0.9412, 0.25], ["Se", "8f", 0, 0.3804, 0.5387]], "relaxed_in": "r²SCAN+rVV10", "starting_structure": "a guess, made by putting other elements into another crystal's structure, and relaxing or resizing it with learned potentials"}, "ground_state": {"method": "r²SCAN+rVV10", "program": "our DFT code", "energy_above_hull_meV_per_atom": 0, "magnetic_order": "antiferromagnetic", "kind_of_order_is_decided_in_this_method": false}, "notes_on_the_results": {"notes": ["Part of Pu 6d lies far down, among the s bands, which pull its lower mark down to −12.4 eV, and can pull its centre too, which comes out at −4.16 eV, so neither is given as a value.", "The highest energy at which Cs 5p holds most of the states is −7.90 eV, and the next band begins 3.05 eV above that.", "The remaining notes are on the crystal's structure and ground state.", "The ground state's moments on plutonium are the spins alone, without the orbital moments that spin–orbit coupling brings. The real moments on plutonium, and their order, may be quite different, or they may vanish.", "The magnetic order is undecided, since the lowest states are too close to rank with confidence.", "The ground state's band edges weren't searched for again with spin–orbit coupling, so its gap with that may be too wide."]}, "run_times": {"this_property": ["Our DFT code, r²SCAN+rVV10 single point with density of states (24 atoms, 63 k-points, 260-point k-mesh for the density of states, spin-polarised): 4.4 min on 16 vCPUs (Intel Xeon)."]}}